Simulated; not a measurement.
{"formula": "Pt4Au2Si7", "space_group": "C2/m", "property": "orbital make-up of the electronic states", "method": {"name": "r²SCAN, with Löwdin's projections of the states", "program": "our DFT code", "known_error": "In our tests on 61 crystals, our DFT code and VASP agreed within 0.05 eV on a centre and 1 point on a share nine times in ten, but another choice of orbitals often changes a share by 10 to 60% of itself, and typically moves a centre by 0.1 eV, or by 0.3 for an early metal's d and 0.7 for a metal's p."}, "notes": ["Our DFT code projects the states on free atoms' orbitals, made orthogonal by Löwdin's method, and our own script averages over energy, so counts and shares are approximate.", "A shell's centre is the mean energy of the middle 80% of its filled states, over all its element's atoms, and its marks are the means around their 10% and 90% points. Its count includes its share of the bonds, so a formally empty shell has one too.", "Energies are from the Fermi level, and states are counted down to −12 eV, or −17 for Si 3p. A shell may have gaps between its marks, so its centre is a mean and needn't be a level. Weight in a distant band can pull a mark far out, and the centre too.", "Densities of states are of both spins, and are converged to about 5%, except beside narrow peaks and in dips. Those at the Fermi level are averaged over about 0.1 eV, so beside a steep edge they take in its tail.", "The rest of the states lies in shells that aren't named, such as most elements' outer s, or in no orbital, as between the atoms. Most metals' empty p shells aren't projected on, so their neighbours' counts and shares take in part of that weight.", "These states are calculated without spin–orbit coupling, which would split Au 5d and Pt 5d."], "structure": {"cell": {"a": 13.431, "b": 3.979, "c": 8.566, "beta": 110.4}, "sites": [["Pt", "4i", 0.1575, 0, 0.5951], ["Pt", "4i", 0.4892, 0, 0.8235], ["Au", "4i", 0.3002, 0, 0.9224], ["Si", "2a", 0, 0, 0], ["Si", "4i", 0.0067, 0, 0.3387], ["Si", "4i", 0.3338, 0, 0.5702], ["Si", "4i", 0.3374, 0, 0.2259]], "relaxed_in": "r²SCAN", "starting_structure": "a guess, made by putting other elements into another crystal's structure, and relaxing or resizing it with learned potentials"}, "values": {"filled_shells": {"Pt 5d": {"electrons_per_atom": 8.9, "centre_eV": -5.27, "lower_mark_eV": -7.7, "upper_mark_eV": -2.9}, "Au 5d": {"electrons_per_atom": 9.6, "centre_eV": -5.08, "lower_mark_eV": -6.9, "upper_mark_eV": -3.2}, "Si 3p": {"electrons_per_atom": 2.7, "centre_eV": -4.79, "lower_mark_eV": -9.1, "upper_mark_eV": -1.0}}, "states_at_the_fermi_level_per_eV_per_atom": 0.16, "mean_states_per_eV_per_atom_in_ranges_from_the_fermi_level": {"−1.5 to 0 eV": 0.31, "−0.3 to 0 eV": 0.18, "0 to 0.3 eV": 0.15, "0 to 1.5 eV": 0.25}, "shares_at_the_fermi_level_percent": {"Si 3p": 49, "Pt 5d": 17, "Au 5d": 5, "the rest": 29}, "states_at_the_fermi_level_per_eV_per_atom_of_its_element": {"Pt 5d": 0.089, "Au 5d": 0.051, "Si 3p": 0.14}}, "ground_state": {"method": "r²SCAN", "program": "our DFT code", "energy_above_hull_meV_per_atom": 30, "magnetic_order": "none"}, "notes_on_the_results": {"notes": ["Within 1.5 eV of the Fermi level the density of states, per eV and atom and averaged over about 0.1 eV, is highest (0.42) at −1.15 eV. Within 1.5 eV of the Fermi level it is lowest (0.13) at +0.45 eV."]}, "run_times": {"this_property": ["Our DFT code, r²SCAN single point with density of states (13 atoms, 405 k-points, 2,312-point k-mesh for the density of states): 58 s on 16 vCPUs (AMD EPYC)."]}}